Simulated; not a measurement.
{"series": "The (110) films of Ir (fcc), with O on the upper face", "what_changes": "the thickness", "about": "These values are gathered from the members' own records, and the series may have further members that aren't given here. A pair of members is compared in the methods that have both. The methods disagree on it if two put it in opposite orders, each by more than any stated margin, and it's otherwise too close to tell if one is within that margin. Signs are counted likewise. A percentage is null where the mean size is within the margin. Agreement between methods doesn't show that they're right.", "quantities": [{"quantity": "the ballistic conductance per area along [1-10], in 1/(fΩ m²)", "methods_and_checks": ["Plane-wave DFT in VASP, for perfect, free-standing cuts through the crystal, relaxed in r²SCAN, and scaled to each other method's lattice. The cover has one atom in each repeat of the bare film, or 9.5 per nm². It's perfectly ordered, so it changes the bands but scatters nothing. Its atoms lie 2.7 Å apart, in rows that are 3.9 Å apart and run at 0° to [1-10] and 90° to [001]. PBEsol+SOC has spin–orbit coupling. Sizes are nominal. The ballistic conductance counts the open channels at 300 K, and isn't a resistivity. It hasn't been checked against measurements."], "members": [{"member": "0.68 nm, of Ir5O", "note": "Of the bare film. It has moments in r²SCAN, unlike the bulk in these runs. r²SCAN tends to overestimate a metal's moments, so they may be too large or spurious. Of the bare film. The methods differ by over half on the largest moment, which is part of their spread.", "r²SCAN": 1.18, "PBEsol": 1.2, "RPBE": 1.17, "PBEsol+SOC": 1.15}, {"member": "1.09 nm, of Ir8O", "note": "Of the bare film. A start with moments didn't settle or gave no result, so a lower magnetic state may be missed. Of the bare film. It has moments in r²SCAN, unlike the bulk in these runs. r²SCAN tends to overestimate a metal's moments, so they may be too large or spurious. Of the bare film. The methods differ by over half on the largest moment, which is part of their spread.", "r²SCAN": 1.4, "PBEsol": 1.41, "RPBE": 1.38, "PBEsol+SOC": 1.32}], "agreement": {"margin": 0.06, "all methods": {"on_each_member's_sign": {"agree": 2, "disagree": 0}, "on_each_pair's_order": {"agree": 1, "disagree": 0}}, "PBEsol against r²SCAN": {"on_each_member's_sign": {"agree": 2, "disagree": 0}, "on_each_pair's_order": {"agree": 1, "disagree": 0}, "mean_difference": 0.015, "mean_absolute_difference_as_percent_of_the_mean_size": 1.2, "mean_absolute_difference_in_changes_between_members_as_percent_of_their_mean_size": 4.5}, "RPBE against r²SCAN": {"on_each_member's_sign": {"agree": 2, "disagree": 0}, "on_each_pair's_order": {"agree": 1, "disagree": 0}, "mean_difference": -0.015, "mean_absolute_difference_as_percent_of_the_mean_size": 1.2, "mean_absolute_difference_in_changes_between_members_as_percent_of_their_mean_size": 4.5}, "PBEsol+SOC against r²SCAN": {"on_each_member's_sign": {"agree": 2, "disagree": 0}, "on_each_pair's_order": {"agree": 1, "disagree": 0}, "mean_difference": -0.055, "mean_absolute_difference_as_percent_of_the_mean_size": 4.3, "mean_absolute_difference_in_changes_between_members_as_percent_of_their_mean_size": 22.7}}}, {"quantity": "the ballistic conductance per area along [001], in 1/(fΩ m²)", "methods_and_checks": ["Plane-wave DFT in VASP, for perfect, free-standing cuts through the crystal, relaxed in r²SCAN, and scaled to each other method's lattice. The cover has one atom in each repeat of the bare film, or 9.5 per nm². It's perfectly ordered, so it changes the bands but scatters nothing. Its atoms lie 2.7 Å apart, in rows that are 3.9 Å apart and run at 0° to [1-10] and 90° to [001]. PBEsol+SOC has spin–orbit coupling. Sizes are nominal. The ballistic conductance counts the open channels at 300 K, and isn't a resistivity. It hasn't been checked against measurements."], "members": [{"member": "0.68 nm, of Ir5O", "note": "Of the bare film. It has moments in r²SCAN, unlike the bulk in these runs. r²SCAN tends to overestimate a metal's moments, so they may be too large or spurious. Of the bare film. The methods differ by over half on the largest moment, which is part of their spread.", "r²SCAN": 0.673, "PBEsol": 0.73, "RPBE": 0.685, "PBEsol+SOC": 0.756}, {"member": "1.09 nm, of Ir8O", "note": "Of the bare film. A start with moments didn't settle or gave no result, so a lower magnetic state may be missed. Of the bare film. It has moments in r²SCAN, unlike the bulk in these runs. r²SCAN tends to overestimate a metal's moments, so they may be too large or spurious. Of the bare film. The methods differ by over half on the largest moment, which is part of their spread.", "r²SCAN": 1.06, "PBEsol": 1.06, "RPBE": 1.04, "PBEsol+SOC": 1.03}], "agreement": {"margin": 0.06, "all methods": {"on_each_member's_sign": {"agree": 2, "disagree": 0}, "on_each_pair's_order": {"agree": 1, "disagree": 0}}, "PBEsol against r²SCAN": {"on_each_member's_sign": {"agree": 2, "disagree": 0}, "on_each_pair's_order": {"agree": 1, "disagree": 0}, "mean_difference": 0.0285, "mean_absolute_difference_as_percent_of_the_mean_size": 3.3, "mean_absolute_difference_in_changes_between_members_as_percent_of_their_mean_size": 14.7}, "RPBE against r²SCAN": {"on_each_member's_sign": {"agree": 2, "disagree": 0}, "on_each_pair's_order": {"agree": 1, "disagree": 0}, "mean_difference": -0.004, "mean_absolute_difference_as_percent_of_the_mean_size": 1.8, "mean_absolute_difference_in_changes_between_members_as_percent_of_their_mean_size": 8.3}, "PBEsol+SOC against r²SCAN": {"on_each_member's_sign": {"agree": 2, "disagree": 0}, "on_each_pair's_order": {"agree": 1, "disagree": 0}, "mean_difference": 0.0265, "mean_absolute_difference_as_percent_of_the_mean_size": 6.5, "mean_absolute_difference_in_changes_between_members_as_percent_of_their_mean_size": 29.2}}}, {"quantity": "the adsorption energy over half a molecule, in eV", "methods_and_checks": ["Plane-wave DFT in VASP, for perfect, free-standing cuts through the crystal, relaxed in r²SCAN, and scaled to each other method's lattice. The cover has one atom in each repeat of the bare film, or 9.5 per nm². It's perfectly ordered, so it changes the bands but scatters nothing. Its atoms lie 2.7 Å apart, in rows that are 3.9 Å apart and run at 0° to [1-10] and 90° to [001]. PBEsol+SOC has spin–orbit coupling. Sizes are nominal. The ballistic conductance counts the open channels at 300 K, and isn't a resistivity. It hasn't been checked against measurements."], "members": [{"member": "0.68 nm, of Ir5O", "note": "Of the bare film. It has moments in r²SCAN, unlike the bulk in these runs. r²SCAN tends to overestimate a metal's moments, so they may be too large or spurious. Of the bare film. The methods differ by over half on the largest moment, which is part of their spread.", "r²SCAN": -1.89, "PBEsol": -2.1, "RPBE": -1.66}, {"member": "1.09 nm, of Ir8O", "note": "Of the bare film. A start with moments didn't settle or gave no result, so a lower magnetic state may be missed. Of the bare film. It has moments in r²SCAN, unlike the bulk in these runs. r²SCAN tends to overestimate a metal's moments, so they may be too large or spurious. Of the bare film. The methods differ by over half on the largest moment, which is part of their spread.", "r²SCAN": -1.91, "PBEsol": -2.1, "RPBE": -1.65}], "agreement": {"margin": 0.03, "all methods": {"on_each_member's_sign": {"agree": 2, "disagree": 0}, "on_each_pair's_order": {"agree": 0, "disagree": 0, "too_close_to_tell": 1}}, "PBEsol against r²SCAN": {"on_each_member's_sign": {"agree": 2, "disagree": 0}, "on_each_pair's_order": {"agree": 0, "disagree": 0, "too_close_to_tell": 1}, "mean_difference": -0.2, "mean_absolute_difference_as_percent_of_the_mean_size": 10.5, "mean_absolute_difference_in_changes_between_members_as_percent_of_their_mean_size": null}, "RPBE against r²SCAN": {"on_each_member's_sign": {"agree": 2, "disagree": 0}, "on_each_pair's_order": {"agree": 0, "disagree": 0, "too_close_to_tell": 1}, "mean_difference": 0.245, "mean_absolute_difference_as_percent_of_the_mean_size": 12.9, "mean_absolute_difference_in_changes_between_members_as_percent_of_their_mean_size": null}}}]}